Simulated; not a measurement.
{"formula": "Nb2VO6", "space_group": "P4_2/mnm", "property": "magnetic ground state among collinear orders", "method": {"name": "r²SCAN", "program": "dft", "known_error": "On insulators without a U in our tests, it told rightly whether a magnet has a net moment or is an antiferromagnet in 124 of 135, missed measured ordered moments by 0.4 μB on average, and gave an order to 9 of 22 that really have none. Its competing phases and elements may have used any of our builds. Put on one zero, their energies agreed within 0.13 meV per atom in nine of ten, but about one magnetic run in fifty ended in another state."}, "notes": ["The moments are spins alone, and a site's is that within a sphere whose radius is about 0.4 of its atom's shortest bond."], "caution": "Some of these results are doubtful; see the notes after them.", "values": {"magnetic_order": "antiferromagnetic", "kind_of_order_is_decided_in_this_method": true, "net_moment_μB_per_formula_unit": 0.0, "site_moments_μB": {"Nb": [0.04, -0.04], "V": [1.89, -1.89]}, "list_of_orders": [{"order": "the ground state's order (spins opposed in half of the V–V pairs at 4.77 Å and half at 5.65 Å)", "energy_meV_per_magnetic_atom": -14.4}, {"order": "parallel spins", "energy_meV_per_magnetic_atom": 0}, {"order": "spins opposed in none of the V–V pairs at 4.77 Å and half at 5.65 Å", "energy_meV_per_magnetic_atom": 1.0}, {"order": "spins opposed in none of the V–V pairs at 4.77 Å and all at 5.65 Å", "energy_meV_per_magnetic_atom": 2.4}, {"order": "spins opposed in all of the V–V pairs at 4.77 Å and half at 5.65 Å", "energy_meV_per_magnetic_atom": 15.6}]}, "structure": {"cell": {"a": 4.769, "c": 9.05}, "sites": [["Nb", "4e", 0, 0, 0.3299], ["V", "2a", 0, 0, 0], ["O", "4f", 0.3086, 0.3086, 0], ["O", "8j", 0.2977, 0.2977, 0.3287]], "relaxed_in": "r²SCAN", "starting_structure": "a guess, made by putting other elements into another crystal's structure, and relaxing or resizing it with learned potentials"}, "ground_state": {"method": "r²SCAN", "program": "dft", "energy_above_hull_meV_per_atom": 0}, "notes_on_the_results": {"notes": ["By their coarse meshes of k-points, the list's energies can be several meV off.", "Spins are opposed in half of the V–V pairs at 4.77 Å and in half at 5.64 Å. The spins form (100) layers 2.4 Å apart, two up and two down.", "This is the lowest state found from six collinear starts. The list's distances and energies, per V, are from rougher runs with fewer k-points, on the structure relaxed from parallel spins. With the two compared states relaxed and with the full k-points, this state lies 15.5 meV per V below parallel spins. The list leaves out the state without moments, which lies at +1410.", "Without a U, the gap in r²SCAN of a compound with moments on an open d shell can be several times too narrow."]}}